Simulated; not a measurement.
{"film": "amorphous InGaZnO₄ of low density (4.75 g/cm³)", "defect": "one H in an oxygen vacancy", "series": "Single H atoms in oxygen vacancies in amorphous InGaZnO₄ of low density (4.75 g/cm³), from site to site", "method": "Plane-wave PAW DFT in our DFT code, at the one k-point (¼, ¼, ¼) and at the film's own fixed lattice. r²SCAN found the structures, with the middle of a smooth cutoff at 330 eV in the searches and then at 540 eV. HSE06, DD-PBE0 and HISS are single points at those structures, at 510 eV. DD-PBE0 has 1/ε∞ = 0.337 of exact exchange, by the film's calculated ε∞, and HISS is a double range-separated hybrid. An even number of electrons was relaxed without spin, and then tested for a lower magnetic state in r²SCAN, but in the hybrids only at saddles with a narrow gap. \"HSE06, relaxed\" is no single point, but has each structure converged again in HSE06. At each charge DFT relaxed starting structures about the site, and for a full shell that stayed there a learned potential proposed more. The lowest form at the site was taken, which needn't be the lowest in the cell. Where hops were searched, it then settled, step by step, into any lower minimum that it reaches with its electrons kept, either over less than 0.2 eV or, if that minimum is no hop away, by a way no higher than its lowest hop. Values are for the settled form unless they say otherwise. Only forms with the H on metal were searched, and a hydroxyl beside trapped electrons may lie lower. Further electrons count as the defect's if a metal within 4.2 Å of the H has a good share of them, so their trap may be a new bond beside it. Some starts at −1 moved metals or an O by 1 to 3 Å to make room for one, and how fast such a form arises is unknown. The learned potential followed up only the first round of those starts, and only where that gave a new or lower form. A hop moves an O or H by over 1.5 Å to another site, or changes what an H is bonded to. It keeps any trapped electrons at every minimum and saddle on its way, and in r²SCAN has a barrier back of at least 0.15 eV. Its barrier is r²SCAN's highest saddle over the start, with no zero-point energy or correction for images. Where it has several, those within 0.1 eV of that one were tested too, and some lower ones, as where its prefactor is large. Its rate adds the waiting time over any of them that lengthens the wait by a quarter or more in some method. An untested one may still be the slowest. A rate is along that one way, and counts no time in any minimum but the start. A hop's end may fall further. A single hop may be undone, so these aren't the activation energies of diffusion. Climbing-image nudged elastic bands (NEBs) ran towards the likeliest neighbouring minima. A saddle was sought at each hump, and any that converged was relaxed down both sides, until saddles, or NEBs with no hump, joined the two ends, or a few rounds had run. The lowest hops found are given, with each sort of end in turn. Rates are from harmonic transition-state theory with quantum modes and no thermal expansion, times Skodje and Truhlar's tunnelling factor for a parabolic barrier. A prefactor is one saddle's rate divided by exp(−barrier/kT), so it includes the zero-point energy, which the barrier leaves out. Every method's rate has r²SCAN's prefactor, in which any other mode within 15 cm⁻¹ of zero counts as 15. The modes are the whole cell's, at the lower cutoff. Structures and charges are r²SCAN's. In, Ga and Zn count as bonded to O within 2.65, 2.35 and 2.5 Å, and to H within 2.45, 2.2 and 2.25. A bond to O is broken or made if it passes that by 0.15 Å on both sides. Coordinates are in Å from the O, the vacant site, the H or the middle of two H.", "film's_making": "The film is modelled by 8 cubic, periodic and stoichiometric cells of 168 atoms, with no surface and no hydrogen of their own. A learned potential cooled each from a melt, at 10 K/ps from 1,900 to 700 K, in a swollen box that it then released, which left it less dense, with wider voids. r²SCAN relaxed the cells to zero pressure, though a cube keeps a shear stress of about 1 GPa, and aged them: it put a vacancy (neutral, and +2) or a proton at each O, or a hydride beside each metal atom, relaxed, undid that and relaxed again, and kept any form that was over 0.04 eV lower with no O–O or metal–metal bond. A wider search can still find lower ones. A sputtered or ALD film isn't made so, and its structure may differ.", "known_errors": "At 34 sites r²SCAN's search was repeated with twice the effort and another seed. Of their 50 lowest barriers, 37 stayed within 0.05 eV. The rest moved by a median of 24%, and three several-fold, mostly as the defect began in another form. At the full cutoff and with opposite finite differences, 12 hops' r²SCAN prefactors moved by 0.08 of a decade (root mean square; 20%), but the harmonic approximation itself wasn't tested. Converged again in cells eight times as large, in r²SCAN at the lower cutoff, 61 barriers moved by 0.10 eV (root mean square; 12% of their mean), and most where the defect rearranges the film widely. Nine more had saddles whose filled level lay over r²SCAN's conduction edge or within 0.3 eV of it, and at least four of those ionised. Even with their electrons kept at the defect, the nine fell by 25% on average (17% in HSE06 at those structures), and two by over 75%. At the same structures, 31 r²SCAN barriers differed in VASP by 0.05 eV (root mean square; 6%). Against the RPA at the same structures, 36 barriers of defects with H were on average 12% lower in r²SCAN, and 7 to 8% in HSE06 and DD-PBE0, while HISS's scattered by 12%. For 24 of bare vacancies, the root mean square difference was 5% in HSE06 and DD-PBE0, 10% in r²SCAN and 14% in HISS.", "lab_check": "We found no measured barrier or rate that is known to be this defect's, so these values are unchecked. Models of films' anneals and transistors' drift that were built on like calculations have missed their tests against measurements.", "cell": {"atoms": "In24 Ga24 Zn24 O96", "side_Å": 13.65, "film's_density_g/cm³": 4.75}, "site": "cell 3, site 135 (In2Ga), an O that was chosen at random, apart from its cell's others", "charges": [{"charge": "+1", "start": {"vacant_O_site_in_the_perfect_film": {"its_metals_(and_how_many_O_each_has)": "Ga at 1.84 Å (4 O), In at 2.06 Å (4 O), In at 2.10 Å (4 O)", "Bader_charge_e": -1.29, "electron's_potential_energy_over_the_mean_at_O_eV": -0.14}, "hydrogen_is": "H on metal", "hydrogen": [{"nearest_O_Å": 2.732, "its_metals": "Ga at 1.57 Å (3 O)", "Bader_charge_e": -0.4}]}, "search": "92 relaxations at neighbouring places, 48 NEBs and 46 saddles", "ionising": "It can give electrons to the conduction band, as it becomes a hydroxyl. In r²SCAN the lowest such way found has its top 3.31 eV over the start. That is only an upper bound, and has no rate, since the band lies well over its true edge at this k-point.", "hops": [{"hop": "H moves among the metals", "saddles_on_the_way": 1, "H_moves_Å": [1.94], "film's_change": {"furthest_move": "Ga by 0.98 Å", "move_over_0.5_Å": "2 Ga, 2 O and 1 Zn", "bonds_broken": "1 In–O, 1 Ga–O and 1 Zn–O", "bonds_made": "1 Ga–O"}, "saddle": {"its_unstable_mode_moves_most": "Ga", "hydrogen": [{"nearest_O_Å": 2.781, "its_metals": "Ga at 1.65 Å (3 O)", "Bader_charge_e": -0.45}], "atoms_within_3.5_Å_of_the_moving_H_xyz": "H 0.00 0.00 0.00; Ga -1.20 1.13 -0.03; Ga 1.29 -1.31 1.72; O -2.59 0.42 0.93; O 0.45 -0.15 2.79; O -0.47 2.68 0.81; O 2.20 1.89 0.91; O -1.76 1.90 -1.59; O 2.14 0.49 -2.17; In 0.56 1.90 2.47; In 3.16 0.54 -0.25; O 2.99 -1.00 1.21; Zn 1.23 3.23 -0.08", "imaginary_wavenumber_cm⁻¹": 92}, "end": {"hydrogen_is": "H on metal", "hydrogen": [{"nearest_O_Å": 2.815, "its_metals": "Ga at 1.57 Å (3 O)", "Bader_charge_e": -0.41}]}, "end_over_the_start_eV": {"r²SCAN": 1.53, "HSE06": 1.57, "DD-PBE0": 1.62, "HISS": 1.66}, "barrier_eV": {"r²SCAN": 1.79, "HSE06": 1.83, "DD-PBE0": 1.95, "HISS": 2.02, "HSE06, relaxed": 1.84}, "barrier's_range_across_methods": {"eV": 0.22, "percent_of_their_mean": 12}, "repeats": [{"method": "r²SCAN in VASP 6.6.1, with its usual PAW potentials (In_d, Ga_d, Zn, O and H), at 600 eV and at the same k-point and structures. Where a filled level lies within 0.5 eV of the conduction edge, the lower of a singlet and a triplet is taken. A charged cell's PBEsol start warns of BRMIX, as it begins from neutral atoms.", "barrier_eV": 1.78}], "zero-point_change_eV": -0.07, "rates": {"100 °C": {"prefactor_THz": 120.0, "log10_of_the_rate_per_second": {"r²SCAN": -10.1, "HSE06": -10.7, "DD-PBE0": -12.2, "HISS": -13.2, "HSE06, relaxed": -10.7}, "range_in_decades": 3.0, "H's_rate_over_D's": 1.3}, "250 °C": {"prefactor_THz": 86.0, "log10_of_the_rate_per_second": {"r²SCAN": -3.3, "HSE06": -3.7, "DD-PBE0": -4.8, "HISS": -5.5, "HSE06, relaxed": -3.7}, "range_in_decades": 2.1, "H's_rate_over_D's": 1.2}, "400 °C": {"prefactor_THz": 73.0, "log10_of_the_rate_per_second": {"r²SCAN": 0.4, "HSE06": 0.1, "DD-PBE0": -0.7, "HISS": -1.2, "HSE06, relaxed": 0.1}, "range_in_decades": 1.7, "H's_rate_over_D's": 1.1}}, "notes": ["At the end, relaxing in HSE06 led to another structure, with a move of 0.9 Å, so that has no value."]}, {"hop": "H moves among the metals", "saddles_on_the_way": 3, "H_moves_Å": [3.97], "film's_change": {"furthest_move": "Zn by 2.12 Å", "move_over_0.5_Å": "6 Zn, 12 O, 2 Ga and 1 In", "bonds_broken": "3 In–O and 6 Zn–O", "bonds_made": "1 In–O, 3 Ga–O and 8 Zn–O"}, "saddle": {"its_unstable_mode_moves_most": "H", "hydrogen": [{"nearest_O_Å": 2.694, "its_metals": "In at 1.81 Å (5 O)", "Bader_charge_e": -0.43}], "atoms_within_3.5_Å_of_the_moving_H_xyz": "H 0.00 0.00 0.00; In 0.42 1.15 1.34; O 1.18 -0.55 2.36; O -0.60 2.70 0.12; Ga -2.01 1.89 -0.74; O 2.25 1.82 0.04; O -2.91 0.64 0.21; Ga 1.95 -1.85 1.42; In 3.16 0.31 -0.97; O -1.14 0.80 3.02; Zn 1.04 3.07 -0.90; O -1.74 1.58 -2.48", "imaginary_wavenumber_cm⁻¹": 26}, "end": {"hydrogen_is": "H on metal", "hydrogen": [{"nearest_O_Å": 2.513, "its_metals": "In at 1.76 Å (4 O), In at 2.18 Å (5 O)", "Bader_charge_e": -0.41}]}, "end_over_the_start_eV": {"r²SCAN": 1.88, "HSE06": 1.96, "DD-PBE0": 2.04, "HISS": 2.16, "HSE06, relaxed": 1.95}, "barrier_eV": {"r²SCAN": 2.17, "HSE06": 2.28, "DD-PBE0": 2.4, "HISS": 2.53, "HSE06, relaxed": 2.26}, "barrier's_range_across_methods": {"eV": 0.36, "percent_of_their_mean": 15}, "zero-point_change_eV": -0.1, "other_saddles_that_slow_it": [{"over_r²SCAN's_highest_eV": {"r²SCAN": -0.03, "HSE06": -0.02, "DD-PBE0": -0.01, "HISS": 0.03}, "imaginary_wavenumber_cm⁻¹": 103, "zero-point_change_eV": -0.1, "prefactor_THz": {"100 °C": 490.0, "250 °C": 290.0, "400 °C": 220.0}}], "rates": {"100 °C": {"prefactor_THz": 2000.0, "log10_of_the_rate_per_second": {"r²SCAN": -14.4, "HSE06": -16.0, "DD-PBE0": -17.7, "HISS": -19.9, "HSE06, relaxed": -15.8}, "range_in_decades": 5.5, "H's_rate_over_D's": 1.4}, "250 °C": {"prefactor_THz": 1300.0, "log10_of_the_rate_per_second": {"r²SCAN": -6.3, "HSE06": -7.4, "DD-PBE0": -8.6, "HISS": -10.2, "HSE06, relaxed": -7.3}, "range_in_decades": 3.9, "H's_rate_over_D's": 1.3}, "400 °C": {"prefactor_THz": 1000.0, "log10_of_the_rate_per_second": {"r²SCAN": -1.8, "HSE06": -2.7, "DD-PBE0": -3.6, "HISS": -4.9, "HSE06, relaxed": -2.6}, "range_in_decades": 3.1, "H's_rate_over_D's": 1.2}}, "notes": ["Its prefactor is unusually large, as the modes are much softer at the saddle. The harmonic rate may be too high.", "Its rates, and H's over D's (in r²SCAN), count the other saddle given too, while the barrier and the prefactor beside them are those of r²SCAN's highest alone. A height over it is from single points at both saddles, as the search left them, with spin tested only at a narrow gap. Relaxed HSE06 takes HSE06's."]}, {"hop": "from H on metal to a hydroxyl", "saddles_on_the_way": 6, "H_moves_Å": [2.64], "film's_change": {"furthest_move": "In by 1.87 Å", "move_over_0.5_Å": "5 In, 22 O, 9 Zn and 1 Ga", "bonds_broken": "5 In–O, 1 Ga–O and 7 Zn–O", "bonds_made": "5 In–O, 1 Ga–O and 9 Zn–O"}, "saddle": {"its_unstable_mode_moves_most": "H", "hydrogen": [{"nearest_O_Å": 1.412, "next_O_Å": 2.78, "between_those_O_Å": 3.27, "nearest_O's_metals": "Ga at 1.89 Å (4 O), In at 2.31 Å (4 O), In at 2.33 Å (5 O)", "its_metals": "In at 1.94 Å (3 O), In at 2.18 Å (4 O)", "Bader_charge_e": -0.02}], "atoms_within_3.5_Å_of_the_moving_H_xyz": "H 0.00 0.00 0.00; O 0.50 1.05 -0.80; In -0.10 -1.94 0.15; In 1.47 0.96 1.29; O 0.22 -2.01 -1.90; In 0.85 -0.25 -2.70; Ga -0.02 2.69 -1.58; O 0.60 2.41 2.36; O 3.36 0.60 0.75", "imaginary_wavenumber_cm⁻¹": 1208}, "end": {"hydrogen_is": "a hydroxyl", "hydrogen": [{"nearest_O_Å": 0.969, "next_O_Å": 2.84, "between_those_O_Å": 2.84, "nearest_O's_metals": "Ga at 1.91 Å (4 O), In at 2.47 Å (4 O), In at 2.48 Å (5 O)", "Bader_charge_e": 0.57}], "trapped_electrons": {"of_the_highest_filled_level": "In with 3 O has 15% (and gains 0.60 e), In with 4 O has 13% (and gains 0.52 e)", "closest_of_those_metals": "In–In at 2.87 Å, against 3.64 in the perfect film"}}, "end_over_the_start_eV": {"r²SCAN": 1.26, "HSE06": 1.26, "DD-PBE0": 1.38, "HISS": 1.49, "HSE06, relaxed": 1.26}, "barrier_eV": {"r²SCAN": 2.54, "HSE06": 2.67, "DD-PBE0": 2.86, "HISS": 3.02, "HSE06, relaxed": 2.67}, "barrier's_range_across_methods": {"eV": 0.48, "percent_of_their_mean": 17}, "zero-point_change_eV": -0.11, "rates": {"100 °C": {"prefactor_THz": 15000.0, "log10_of_the_rate_per_second": {"r²SCAN": -18.2, "HSE06": -19.8, "DD-PBE0": -22.5, "HISS": -24.7, "HSE06, relaxed": -19.9}, "range_in_decades": 6.5, "H's_rate_over_D's": 4.1}, "250 °C": {"prefactor_THz": 4400.0, "log10_of_the_rate_per_second": {"r²SCAN": -8.9, "HSE06": -10.0, "DD-PBE0": -11.9, "HISS": -13.5, "HSE06, relaxed": -10.1}, "range_in_decades": 4.6, "H's_rate_over_D's": 2.4}, "400 °C": {"prefactor_THz": 2800.0, "log10_of_the_rate_per_second": {"r²SCAN": -3.6, "HSE06": -4.5, "DD-PBE0": -6.0, "HISS": -7.2, "HSE06, relaxed": -4.5}, "range_in_decades": 3.6, "H's_rate_over_D's": 1.9}}, "notes": ["Its prefactor is unusually large, as the modes are much softer at the saddle. The harmonic rate may be too high, or another of its saddles may limit it."]}]}], "note_on_the_runs": "A run of rough relaxations has up to four, with the time of all and the steps of the longest.", "run_times": ["rough r²SCAN relaxations of a search, in our DFT code, 44 runs (168 atoms): 350 to 1,166 s each on 8 vCPUs (AMD EPYC, Intel Xeon).", "rough r²SCAN bands, with their saddles and descents, in our DFT code, 48 runs (168 atoms): 130 to 4,175 s each on 8 vCPUs (AMD EPYC, Intel Xeon).", "r²SCAN saddle search and single point, in our DFT code, 4 runs (168 atoms): 334 to 636 s each on 8 vCPUs (AMD EPYC).", "single points in HSE06, DD-PBE0, HISS, with the search for lower states, in our DFT code, 6 runs (168 atoms): 46 to 57 s each on one H200.", "HSE06 saddle search and single point, in our DFT code, 3 runs (168 atoms): 33 to 105 s each on one H200.", "r²SCAN relaxation and single point, in our DFT code, 3 runs (168 atoms): 258 to 282 s each on 8 vCPUs (AMD EPYC).", "HSE06 relaxation and single point, in our DFT code, 3 runs (168 atoms): 26 to 33 s each on one H200.", "the whole cell's rough r²SCAN force constants, by finite differences, in our DFT code, 4 runs (168 atoms): 170 to 200 s each on one H200.", "the whole cell's rough r²SCAN force constants, by finite differences, in our DFT code (168 atoms): 208 s on one H100.", "single points in r²SCAN, HSE06, DD-PBE0, HISS, with the search for lower states, in our DFT code, 2 runs (168 atoms): 52 s each on one H100."]}